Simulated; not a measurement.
{"material": "I4₁/amd Mo₂N(001) on P4/nmm SrHBr(001)", "family": "metals on semiconductors and insulators", "design": {"substrate": "SrHBr", "film": "Mo2N", "fit": 1}, "method": "One abrupt interface between two stoichiometric slabs in vacuum, at 0 K, with the film strained to the substrate. Indices are on the axes of each space group's standard setting. Each crystal was relaxed beforehand in r²SCAN+rVV10 in VASP. The learned potential PET-MAD ranked its faces and endings, and with D3 chose the arrangement, and but for magnetic metals and some other magnets set the film's thinning and inner displacements and each slab's far face, which DFT holds as they are. r²SCAN+rVV10 in our DFT code (PAW, 480 eV, dipole correction) relaxed up to 6 Å on each side of the interface, and the same atoms of each slab alone, for up to three pairs of endings. The values are those of the pair with the highest work of separation less the cost of its two cuts, which is the potential's less what the bare slabs gain in DFT. Band edges are those of the unstrained bulk crystals in HSE06, plus any spin–orbit shift from r²SCAN in VASP, lined up by the atoms' potentials in each slab's middle, and followed to the interface along any field there.", "check_against_measurements": {"summary": "The barriers were compared with published measurements on 249 pairs, whatever face was measured and with a pair's two barriers related by its measured gap, and were 0.45 eV off for electrons and 0.53 for holes (root mean square), with the largest misses on wide gaps. Their differences between two substrates under one metal beat predicting none, though for electrons only narrowly without the gaps of over 5 eV, but those between two metals on one substrate didn't: they were 0.44 eV off against 0.38, though 70% of those measured at 0.2 eV or more had the right sign. The works were compared with those of 62 pairs, mostly from liquid drops on ceramics or glass and then raised by 28% (the median by which the solid metals' calculated surface energies exceed their liquids' measured surface tensions), and were 0.76 J/m² too high on average, most of all on nitrides, SiC and diamond, and their differences were worse than predicting none (1.04 against 0.54 J/m²). The dipole is unchecked. Where two metals' barriers were calculated to differ by 0.65 eV or more, the measured difference was typically a third of that, so a ranking of metals is the calculation's, and may not hold in real contacts. The 25 electron barriers that were calculated at 0.6 eV or less, with 1.5 eV or more for holes, were 0.5 eV too low on average. About a fifth of the library was added after this comparison: most of its magnets, ordered alloys and semimetals, every crystal of over 24 atoms, and those with Pr, Nd or a noble gas. Eleven electron barriers with those metals, seven of them Cr's, were then 0.77 eV off, or 0.43 without Cr on BN, which was 2.2 eV too low. Three more were stopped unfinished.", "properties": {"electron barrier": {"bar": "missed, with an error in a change of substrate of 0.63 eV, against a bar of 0.40 and 1.31 for predicting no change", "least_change_taken_as_resolved": "0.65 eV"}, "hole barrier": {"bar": "missed, with an error in a change of substrate of 0.80 eV, against a bar of 0.40 and 1.71 for predicting no change", "least_change_taken_as_resolved": "0.8 eV"}}, "failed": {"a barrier's change between two metals on one substrate": "an error of 0.44 eV, against a bar of 0.40 and 0.38 for predicting no change", "work of separation": "an error in a change of 1.04 J/m², against a bar of 0.45 and 0.54 for predicting no change"}}, "known_limit": "Against measurements of liquid metals on crystals with a gap, this method's works of separation did worse than predicting no change. They are those of ideal, clean faces, and can be many times the measured ones, above all on diamond, SiC and nitrides.", "warnings": ["Nothing tests how far the two crystals would react in time, or whether this interface could be grown. Other faces, endings or oxygen contents can give very different values."], "substrate": {"formula": "SrHBr", "space_group": "P4/nmm", "lattice_lengths_A": [4.213, 4.213, 7.243], "face": "(001)", "cells_in_the_ending": 1, "outer_planes_before_relaxing": "Br, Sr at 1.2 Å, H₂ at 2.5 Å", "on_the_relaxed_bare_face": "each element's outermost atom lies at a depth of 0.0 Å for Br, 1.3 Å for Sr and 2.6 Å for H", "hse06_gap_eV": 4.78, "r2scan_rvv10_gap_without_spin_orbit_coupling_eV": 4.16, "spin_orbit_coupling_included": true, "bare_ionisation_energy_eV": 6.96, "bare_electron_affinity_eV": 2.19}, "film": {"formula": "Mo2N", "space_group": "I4_1/amd", "lattice_lengths_A": [4.255, 4.255, 7.913], "face": "(001)", "cells_in_the_ending": 1, "outer_planes_before_relaxing": "Mo₂N, Mo₂N at 2.1 Å", "on_the_relaxed_bare_face": "each element's outermost atom lies at a depth of 0.0 Å for N and 0.3 Å for Mo", "note": "The lattice lengths are the unstrained crystal's, and the bare levels the strained film's.", "bare_work_function_eV": 3.7}, "fit": "1 cell of Mo₂N(001) on 1 of SrHBr(001), with [010] along [100], in 17.8 Å² and 36 atoms; the film is strained by −1.0% and −1.0% in the plane and +2.5% along its normal", "values": {"electron_barrier_eV": 0.89, "hole_barrier_eV": 3.89, "work_of_separation_J_per_m2": 0.59, "shortest_distance_across_A": 2.82, "interface_dipole_eV": 0.62}, "standard_errors": {}, "definitions": {"electron_barrier_eV": "The substrate's conduction edge less the Fermi level.", "hole_barrier_eV": "The Fermi level less the substrate's valence edge.", "work_of_separation_J_per_m2": "The energy to part the interface into two relaxed slabs, with the film still strained.", "shortest_distance_across_A": "The shortest distance between an atom of the substrate and one of the film.", "interface_dipole_eV": "How far joining raises the film's levels against the substrate's, from where a common vacuum level puts them."}, "search": ["the learned potential PET-MAD, with D3's dispersion, relaxed 32 placings, and has a work of separation of 0.60 J/m² for this one", "SrHBr ends, before relaxing and in one cell of its face, in Br, Sr at 1.2 Å, H₂ at 2.5 Å", "Mo₂N ends, before relaxing and in one cell of its face, in Mo₂N, Mo₂N at 2.1 Å"], "other_endings": [], "bonding": "shortest distance across 2.82 Å (Mo–Br, the film's atom first); contacts within 1.17 times their covalent radii and 0.7 Å of both atoms' shortest: Mo–Br 5.6 per nm² at 2.82 Å, Mo–Sr 5.6 per nm² at 4.08 Å", "structure": {"cell_A": [[4.213, 0.0, 0.0], [0.0, 4.213, 0.0], [0.0, 0.0, 46.08]], "symbols": "Br Sr H H Sr Br Br Sr H H Sr Br Br Sr H H Sr Br Mo N Mo Mo N Mo Mo N Mo Mo N Mo Mo N Mo Mo N Mo", "substrate_atoms": 18, "positions_from_the_learned_potential_A": [[2.11, 0.0, 6.69], [0.0, 2.11, 7.96], [0.0, 0.0, 9.3], [2.1, 2.11, 9.3], [2.1, 0.0, 10.65], [0.0, 2.11, 11.83], [2.11, 0.0, 14.02], [0.0, 2.11, 15.18], [0.0, 0.0, 16.55], [2.11, 2.11, 16.55], [2.11, 0.0, 17.91], [0.0, 2.11, 19.07], [2.11, 0.0, 21.26], [0.0, 2.11, 22.39], [0.0, 4.21, 23.78], [2.11, 2.1, 23.78], [2.11, 4.21, 25.09], [0.01, 2.1, 26.28], [3.98, 4.21, 39.08], [4.0, 2.1, 39.39], [1.89, 2.11, 39.05], [1.88, 4.21, 37.35], [3.99, 4.21, 37.08], [3.99, 2.1, 37.21], [1.88, 2.11, 35.07], [1.88, 4.21, 35.23], [3.99, 4.21, 34.98], [3.99, 2.1, 33.25], [1.88, 2.1, 32.99], [1.89, 0.0, 33.15], [3.94, 4.21, 31.01], [3.98, 2.1, 31.16], [1.89, 2.12, 30.88], [1.83, 4.21, 29.17], [3.9, 0.0, 28.87], [4.11, 2.11, 29.12]], "relaxed_positions_A": [[2.11, 0.0, 6.69], [0.0, 2.11, 7.96], [0.0, 0.0, 9.3], [2.1, 2.11, 9.3], [2.1, 0.0, 10.65], [0.0, 2.11, 11.83], [2.11, 0.0, 14.02], [0.0, 2.11, 15.18], [0.0, 0.0, 16.55], [2.11, 2.11, 16.55], [2.11, 0.0, 17.91], [0.0, 2.11, 19.07], [2.11, 0.0, 21.26], [-0.01, 2.11, 22.42], [-0.01, 4.21, 23.79], [2.09, 2.11, 23.78], [2.09, 4.21, 25.15], [-0.03, 2.11, 26.27], [4.06, 4.21, 39.08], [4.07, 2.1, 39.39], [1.96, 2.11, 39.05], [1.96, 4.2, 37.34], [4.06, 4.2, 37.07], [4.07, 2.1, 37.2], [1.95, 2.1, 35.07], [1.96, 4.21, 35.22], [4.06, 4.21, 34.97], [4.07, 2.1, 33.25], [1.96, 2.1, 32.97], [1.95, -0.0, 33.12], [4.07, 4.21, 31.02], [4.07, 2.1, 31.17], [1.96, 2.11, 30.83], [1.96, 4.21, 29.23], [4.07, -0.0, 28.89], [4.07, 2.11, 29.09]], "largest_force_eV_per_A": 0.067}, "run_times": ["structure search with the learned potential PET-MAD and D3 (36 atoms): 120 s on 16 vCPUs (AMD EPYC).", "r²SCAN+rVV10 potentials and edges of a bulk crystal in our DFT code (6 atoms): 4 s on 16 vCPUs (AMD EPYC).", "HSE06 band edges of a bulk crystal in our DFT code (6 atoms): 7 s on 16 vCPUs (AMD EPYC).", "r²SCAN+rVV10 relaxation of a slab in our DFT code, 3 runs (18 to 36 atoms): 15 to 116 s each on 16 vCPUs (AMD EPYC, Intel Xeon).", "r²SCAN+rVV10 single point of a slab in our DFT code, 3 runs (18 to 36 atoms): 17 to 68 s each on 16 vCPUs (Intel Xeon)."]}